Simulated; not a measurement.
{"formula": "Y2SiS5", "space_group": "P2_1/c", "property": "band gap", "method": {"name": "HSE06, without phonons or spin–orbit coupling, but for the values that name the coupling", "program": "dft", "known_error": "In our tests on 150 semiconductors to which it gave 1 to 4 eV, HSE06 missed the measured gap by 0.3 eV on average, and was up to about 1 eV too narrow in ionic ones."}, "notes": ["Coordinates of k are in the reciprocal axes of the conventional cell."], "values": {"band_gap_eV": 3.33, "gap_type": "indirect", "valence_top_at": "Γ", "conduction_bottom_at": "zone-boundary point k = (0.5, 0, 0)", "least_direct_gap_eV": 3.46, "least_direct_gap_at": "zone-boundary point k = (0.5, 0, 0)", "band_gap_with_spin_orbit_eV": 3.32}, "structure": {"cell": {"a": 7.377, "b": 12.224, "c": 7.635, "beta": 101.42}, "sites": [["Y", "4e", 0.1607, 0.1663, 0.1316], ["Y", "4e", 0.238, 0.5922, 0.042], ["Si", "4e", 0.3346, 0.6158, 0.594], ["S", "4e", 0.1317, 0.7061, 0.6985], ["S", "4e", 0.1342, 0.1204, 0.499], ["S", "4e", 0.1686, 0.5288, 0.3805], ["S", "4e", 0.4197, 0.008, 0.2831], ["S", "4e", 0.4652, 0.2292, 0.9498]], "relaxed_in": "r²SCAN", "starting_structure": "a guess, made by putting other elements into another crystal's structure, and relaxing or resizing it with learned potentials"}, "ground_state": {"method": "r²SCAN", "program": "dft", "energy_above_hull_meV_per_atom": 34, "band_gap_eV": 2.77, "magnetic_order": "none"}, "notes_on_the_results": {"notes": ["The gap with spin–orbit coupling is HSE06's, less the 0.01 eV that the coupling takes from the gap in r²SCAN on this structure."]}, "run_times": {"this_property": ["HSE06 single point with band energies (32 atoms, 20 k-points, bands at 8 k-points): 46 s on 32 vCPUs (AMD EPYC).", "r²SCAN+SOC single point with band energies (32 atoms, 20 k-points, with a search for the band edges over many further k-points): 37 s on 16 vCPUs (AMD EPYC).", "Together these used 34 vCPU-minutes.", "Of these, the runs added for a study of the band edges with spin–orbit coupling (methods run: r²SCAN+SOC) used 9.9 vCPU-minutes.", "A calculation may also rest on runs that weren't added for it."]}}